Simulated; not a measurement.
{"formula": "YMg3P3", "space_group": "P6_3/mmc", "property": "effective masses", "method": {"name": "r²SCAN without spin–orbit coupling or phonons, as the bare bands' conductivity masses, averaged over each edge's carriers at 300 K", "program": "The DFT code and BoltzTraP2 26.3.1", "known_error": "In our tests against HSE06 with spin–orbit coupling, r²SCAN's mean masses were 8% off for the electrons of 12 semiconductors and 13% off for the holes of nine, which were mostly too light."}, "notes": ["A carrier's mass is the harmonic mean over directions.", "The distance to the next band is the least at one k-point, among the states within 0.1 eV of the edge.", "Coordinates of k are in the reciprocal axes of the conventional cell.", "The remaining notes are on the crystal's structure and ground state.", "The gap in r²SCAN is typically 20 to 30% too narrow, by our tests."], "structure": {"cell": {"a": 4.167, "c": 20.64}, "sites": [["Y", "2a", 0, 0, 0], ["Mg", "2c", "1/3", "2/3", 0.25], ["Mg", "4f", "1/3", "2/3", 0.6296], ["P", "2d", "1/3", "2/3", 0.75], ["P", "4f", "1/3", "2/3", 0.0785]], "relaxed_in": "r²SCAN", "starting_structure": "a guess, made by putting other elements into another crystal's structure, and relaxing or resizing it with learned potentials"}, "values": {"electron_mass_mₑ": 0.5, "electron_masses_by_direction_mₑ": {"in the ab plane": 0.37, "along c": 1.9}, "electron_density_of_states_mass_mₑ": 1.7, "effective_density_of_conduction_states_at_300_K_per_cm3": 5.5e+19, "conduction_bottom_at": "M", "distance_to_the_next_conduction_band_eV": 0.0, "hole_mass_mₑ": 0.7, "hole_masses_by_direction_mₑ": {"in the ab plane": 2.0, "along c": 0.3}, "hole_density_of_states_mass_mₑ": 2.0, "effective_density_of_valence_states_at_300_K_per_cm3": 7e+19, "valence_top_at": "near k = (0.05, 0.02, 0)", "distance_to_the_next_valence_band_eV": 0.0}, "ground_state": {"method": "r²SCAN", "program": "dft", "energy_above_hull_meV_per_atom": 52, "magnetic_order": "none"}, "run_times": {"this_property": ["r²SCAN single point with band energies, 2 runs (14 atoms, 72 k-points): 7 s (bands at 1 k-point) and 11 s (bands at 28 k-points) on 4 vCPUs (AMD EPYC).", "r²SCAN single point with band energies, 5 runs (14 atoms, 72 k-points): from 8 s (bands at 105 k-points) to 21 s (bands at 320 k-points) on 16 vCPUs (AMD EPYC), summing to 66 s.", "BoltzTraP2, band interpolation and Boltzmann transport (14 atoms, 11 bands, 568 irreducible k-points): 16 s on 4 vCPUs (AMD EPYC).", "Together these used 20 vCPU-minutes."]}}